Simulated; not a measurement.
{"formula": "Fr2RbCuF6", "space_group": "Fm-3m", "property": "Bader charges", "method": {"name": "r²SCAN, with Bader's analysis of the density", "program": "our DFT code", "known_error": "In our tests on over 100 crystals, our DFT code's and VASP's mean charges of an element differed by 0.01 e in the median, and by about 0.3 e at most, in perchlorates, where our DFT code's match a calculation with all the electrons."}, "notes": ["A Bader charge is not an oxidation state: in a salt it's usually smaller, and in an alloy it also counts how the atoms share the space.", "Our own script averages the atoms' charges, and gives any maximum of the density on a bond between two like atoms of a non-metal or metalloid to those atoms.", "The values leave out spin–orbit coupling.", "The remaining notes are on the crystal's structure and ground state.", "Nearly all the compounds of Fr from which the hull is built are copies of like elements' compounds, so a missing competing phase is likelier than usual.", "r²SCAN can choose the wrong magnetic order, or give one to a crystal that really has none."], "caution": "The crystal's structure or ground state is in some doubt; see the notes after the results.", "values": {"mean_charges_e": {"Fr": 0.94, "Rb": 0.9, "Cu": 1.74, "F": -0.75}, "mean_basin_volumes_Å3": {"Fr": 37.7, "Rb": 23.3, "Cu": 7.0, "F": 14.9}}, "structure": {"cell": {"a": 9.208}, "sites": [["Fr", "8c", 0.25, 0.25, 0.25], ["Rb", "4a", 0, 0, 0], ["Cu", "4b", 0.5, 0.5, 0.5], ["F", "24e", 0.2933, 0, 0]], "relaxed_in": "r²SCAN", "starting_structure": "a guess, made by putting other elements into another crystal's structure, with its cell estimated from like compounds, by learned potentials and a fit to DFT's volumes"}, "ground_state": {"method": "r²SCAN", "program": "our DFT code", "energy_above_hull_meV_per_atom": 0, "magnetic_order": "antiferromagnetic"}, "notes_on_the_results": {"notes": ["The remaining notes are on the crystal's structure and ground state.", "Without a U, the gap in r²SCAN of a compound with moments on an open d shell can be several times too narrow."]}, "run_times": {"this_property": ["Our DFT code, r²SCAN single point with Bader charges (20 atoms, 108 k-points, spin-polarised): 18 s on 16 vCPUs (Intel Xeon)."]}}